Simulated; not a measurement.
{"formula": "ScCmSe3", "space_group": "Cmcm", "property": "magnetic ordering temperature, exchange couplings and magnons", "method": {"name": "r²SCAN fit to collinear orders' energies, with a classical Monte Carlo", "program": "The DFT code and UppASD 6.0.2", "known_error": "Our tests had too few crystals with such spins to give its error."}, "notes": ["These values belong to the calculated collinear order, which may well not be the real one, and another order would have others.", "The couplings are from the energies of collinear orders, with the relaxed crystal held. 12 runs were made, in cells of up to 20 atoms. The k-meshes have 40 to 96 points.", "The Curie–Weiss temperature is much rougher than an ordering temperature, and can have the wrong sign where couplings compete.", "With the same couplings, quantum spins S would have mean-field and Curie–Weiss temperatures (S + 1)/S times as large as these classical ones.", "The remaining notes are on the crystal's structure and ground state.", "Nearly all the compounds of Cm from which the hull is built are copies of like elements' compounds, so a missing competing phase is likelier than usual.", "r²SCAN can choose the wrong magnetic order, or give one to a crystal that really has none."], "caution": "Some of these results are doubtful; see the notes after them.", "structure": {"cell": {"a": 3.929, "b": 12.731, "c": 9.706}, "sites": [["Sc", "4a", 0, 0, 0], ["Cm", "4c", 0, 0.2525, 0.25], ["Se", "4c", 0, 0.9184, 0.25], ["Se", "8f", 0, 0.3587, 0.5598]], "relaxed_in": "r²SCAN", "starting_structure": "a guess, made by putting other elements into another crystal's structure, with its cell estimated from like compounds, by learned potentials and a fit to DFT's volumes"}, "values": {"neel_temperature_K": null}, "ground_state": {"method": "r²SCAN", "program": "dft", "energy_above_hull_meV_per_atom": 0, "magnetic_order": "antiferromagnetic", "kind_of_order_is_decided_in_this_method": false}, "notes_on_the_results": {"notes": ["The fit is too poor for any of the figures below to be given as a value. Such a misfit comes from couplings of more than two spins, from orbitals that are filled differently in different orders, or from longer couplings than could be fitted.", "They are fitted to E = −Σ J e·e over pairs of unit vectors, so a positive J favours parallel spins. There are 4 couplings, out to 8.0 Å, which take in those of longer bonds. Of the couplings, 1 is too small to tell from none, and taken as none. The fit has no separate term for 2 bonds within that reach, the shortest at 7.63 Å, so their couplings are either missing or taken in by others. The model lacks a coupling between spins two steps apart along a row of neighbours, at 7.9 Å, which no order in a merely doubled cell can show. The fit misses the energies by 0.21 meV per spin, where those energies span 2.9 meV per spin. The spins are Cm 7.0 μB, by the orders' net moments. Spin–orbit coupling is left out, and the functional describes the f moments of Cm badly, so what follows may be far from the truth.", "The chief couplings in meV, each with the first atom's number of such neighbours and how their spins lie: Cm–Cm −0.24 (2 at 3.93 Å, parallel), +0.58 (4 at 5.24 Å, parallel), −0.18 (2 at 7.95 Å, opposed).", "All of one atom's couplings add up to: Cm +2.20 meV. In such a sum each counts as positive where it favours this order. In the model, parallel spins lie 0.35 meV per spin above this order, with the structure held.", "In the model this order is stable against every small turn, so no spiral, canting or other order lies lower.", "In a classical Monte Carlo (UppASD) it orders at 5.1 K, against 8.5 K in mean field. The Curie–Weiss temperature is +5.8 K for these classical spins.", "Magnons, by UppASD's linear spin-wave theory without anisotropy: their band is 1.4 meV wide, and long waves travel at 0.21 km/s in the fastest direction and 0.03 in the slowest.", "The remaining notes are on the crystal's structure and ground state.", "The magnetic order is undecided, since the lowest states are too close to rank with confidence.", "The gap depends on the order: in r²SCAN and on the same k-points, another state, with a net moment of 7.0 μB per formula unit, has a gap that is 0.09 eV narrower.", "The ground state's band edges weren't searched for again with spin–orbit coupling, so its gap with that may be too wide.", "At its size, the gap in r²SCAN is typically 20 to 40% too narrow, by our tests, and can be under half the real one."]}, "run_times": {"this_property": ["r²SCAN single point, 10 runs (20 atoms, spin-polarised): from 24 s to 2.0 min (both of those: 40 k-points) on 16 vCPUs, summing to 11 min.", "r²SCAN single point, 2 runs (10 atoms, 96 k-points, spin-polarised): 2.2 to 3.7 min each on 4 vCPUs (Intel Xeon).", "UppASD, classical Heisenberg Monte Carlo temperature scan with the model's ground state and spin waves (4 spins and 16 couplings per cell, supercells of some thousands of spins): 17 s on 16 vCPUs (AMD EPYC).", "Together these used 3.5 vCPU-hours."]}}